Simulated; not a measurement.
{"series": "Wet etching by F⁻ with NH₄⁺, with 3 further water molecules: Si–SiH₃, with H or SiH₃ on the centre", "what_changes": "the number of SiH₃ groups on the centre", "about": "These values are gathered from the members' own records, and the series may have further members that aren't given here. A pair of members is compared in the methods that have both. The methods disagree on it if two put it in opposite orders, each by more than any stated margin, and it's otherwise too close to tell if one is within that margin. Signs are counted likewise. A percentage is null where the mean size is within the margin. Agreement between methods doesn't show that they're right.", "quantities": [{"quantity": "the free-energy barrier at 25 °C, in kJ/mol, as the largest rise from the separate reactants, their complex or an intermediate", "methods_and_checks": ["Each cluster is a free molecule, whose name gives the bond that breaks after a dash, or as atoms 1 and 2 of its SMILES, and one step's rate isn't a film's etch rate. The functionals' values are def2-TZVPD single points by PySCF 2.15.1, in SMD water unless another continuum is named, on B3LYP-D4's structures, which a learned potential proposed, and with B3LYP-D4's vibrations. Any CCSD(T) is Psi4 1.11's DLPNO, with MP2's correction to the basis limit and ωB97M-V's solvation. The separate reactants are the cluster alone, and the etchant with its waters, each at 1 mol/L but for water, which is pure. Every method's barrier is along the path whose top is the lowest found by ωB97M-V, though it may start from a minimum beside that path, and every method's highest free energy is on that same path, which needn't be the lowest by the other methods. These calculations missed their check against measurements. ωB97M-V's barriers are 13 kJ/mol (17%) off on average for molecules in water, and order 49 of 53 clearly different pairs rightly, but its differences are about as far off as the measured ones are large. Against films' etch rates it's 27 kJ/mol (30%) off for Si, Ge and their compounds, and 44 (54%) too low for metals' oxides. It orders only 24 of 35 clear pairs of films rightly, and wrongly makes nitride faster than silica in dilute HF, and Ge slower than Si in H₂O₂.", "The etchant's parts start together, and the cost of bringing them together from a dilute bath is left out."], "members": [{"member": "SiH₃–SiH₃", "note": "Associative. Its zero leaves out the coming together of F⁻ and NH₄⁺ from a dilute bath, whose free energy is −6 kJ/mol by ωB97M-V at 1 mol/L, from three waters round each. Its record lists a doubt.", "ωB97M-V": 101.7, "PBE0-D3(BJ)": 112.5, "r²SCAN-D4": 111.7, "LC-ωPBE-D3(BJ)": 127.0, "CCSD(T)": 113.5, "ωB97M-V in C-PCM": 96.5}, {"member": "SiH₂(SiH₃)–SiH₃", "note": "Associative. Its zero leaves out the coming together of F⁻ and NH₄⁺ from a dilute bath, whose free energy is −6 kJ/mol by ωB97M-V at 1 mol/L, from three waters round each.", "ωB97M-V": 120.0, "PBE0-D3(BJ)": 125.1, "r²SCAN-D4": 118.2, "LC-ωPBE-D3(BJ)": 138.4, "CCSD(T)": 136.8, "ωB97M-V in C-PCM": 109.8}, {"member": "SiH(SiH₃)₂–SiH₃", "note": "Associative. Its zero leaves out the coming together of F⁻ and NH₄⁺ from a dilute bath, whose free energy is −6 kJ/mol by ωB97M-V at 1 mol/L, from three waters round each.", "ωB97M-V": 130.6, "PBE0-D3(BJ)": 141.7, "r²SCAN-D4": 142.0, "LC-ωPBE-D3(BJ)": 153.2, "ωB97M-V in C-PCM": 124.9}, {"member": "Si(SiH₃)₃–SiH₃", "note": "Direct. Its zero leaves out the coming together of F⁻ and NH₄⁺ from a dilute bath, whose free energy is −6 kJ/mol by ωB97M-V at 1 mol/L, from three waters round each.", "ωB97M-V": 143.2, "PBE0-D3(BJ)": 153.3, "r²SCAN-D4": 152.9, "LC-ωPBE-D3(BJ)": 169.2, "ωB97M-V in C-PCM": 140.5}], "agreement": {"margin": 4.0, "all methods": {"on_each_member's_sign": {"agree": 4, "disagree": 0}, "on_each_pair's_order": {"agree": 6, "disagree": 0}}, "PBE0-D3(BJ) against ωB97M-V": {"on_each_member's_sign": {"agree": 4, "disagree": 0}, "on_each_pair's_order": {"agree": 6, "disagree": 0}, "mean_difference": 9.28, "mean_absolute_difference_as_percent_of_the_mean_size": 7.5, "mean_absolute_difference_in_changes_between_members_as_percent_of_their_mean_size": 13.8}, "r²SCAN-D4 against ωB97M-V": {"on_each_member's_sign": {"agree": 4, "disagree": 0}, "on_each_pair's_order": {"agree": 6, "disagree": 0}, "mean_difference": 7.33, "mean_absolute_difference_as_percent_of_the_mean_size": 6.6, "mean_absolute_difference_in_changes_between_members_as_percent_of_their_mean_size": 29.5}, "LC-ωPBE-D3(BJ) against ωB97M-V": {"on_each_member's_sign": {"agree": 4, "disagree": 0}, "on_each_pair's_order": {"agree": 6, "disagree": 0}, "mean_difference": 23.1, "mean_absolute_difference_as_percent_of_the_mean_size": 18.6, "mean_absolute_difference_in_changes_between_members_as_percent_of_their_mean_size": 18.9}, "ωB97M-V in C-PCM against ωB97M-V": {"on_each_member's_sign": {"agree": 4, "disagree": 0}, "on_each_pair's_order": {"agree": 6, "disagree": 0}, "mean_difference": -5.95, "mean_absolute_difference_as_percent_of_the_mean_size": 4.8, "mean_absolute_difference_in_changes_between_members_as_percent_of_their_mean_size": 17.0}, "CCSD(T) against ωB97M-V": {"on_each_member's_sign": {"agree": 2, "disagree": 0}, "on_each_pair's_order": {"agree": 1, "disagree": 0}, "mean_difference": 14.3, "mean_absolute_difference_as_percent_of_the_mean_size": 12.9, "mean_absolute_difference_in_changes_between_members_as_percent_of_their_mean_size": 27.3}}}, {"quantity": "the path's highest free energy above the separate reactants at 25 °C, in kJ/mol", "methods_and_checks": ["Each cluster is a free molecule, whose name gives the bond that breaks after a dash, or as atoms 1 and 2 of its SMILES, and one step's rate isn't a film's etch rate. The functionals' values are def2-TZVPD single points by PySCF 2.15.1, in SMD water unless another continuum is named, on B3LYP-D4's structures, which a learned potential proposed, and with B3LYP-D4's vibrations. Any CCSD(T) is Psi4 1.11's DLPNO, with MP2's correction to the basis limit and ωB97M-V's solvation. The separate reactants are the cluster alone, and the etchant with its waters, each at 1 mol/L but for water, which is pure. Every method's barrier is along the path whose top is the lowest found by ωB97M-V, though it may start from a minimum beside that path, and every method's highest free energy is on that same path, which needn't be the lowest by the other methods. These calculations missed their check against measurements. ωB97M-V's barriers are 13 kJ/mol (17%) off on average for molecules in water, and order 49 of 53 clearly different pairs rightly, but its differences are about as far off as the measured ones are large. Against films' etch rates it's 27 kJ/mol (30%) off for Si, Ge and their compounds, and 44 (54%) too low for metals' oxides. It orders only 24 of 35 clear pairs of films rightly, and wrongly makes nitride faster than silica in dilute HF, and Ge slower than Si in H₂O₂.", "The etchant's parts start together, and the cost of bringing them together from a dilute bath is left out."], "members": [{"member": "SiH₃–SiH₃", "ωB97M-V": 101.7, "PBE0-D3(BJ)": 112.5, "r²SCAN-D4": 111.7, "LC-ωPBE-D3(BJ)": 127.0, "CCSD(T)": 113.5, "ωB97M-V in C-PCM": 96.5}, {"member": "SiH₂(SiH₃)–SiH₃", "ωB97M-V": 120.0, "PBE0-D3(BJ)": 125.1, "r²SCAN-D4": 118.2, "LC-ωPBE-D3(BJ)": 138.4, "CCSD(T)": 136.8, "ωB97M-V in C-PCM": 109.8}, {"member": "SiH(SiH₃)₂–SiH₃", "ωB97M-V": 130.6, "PBE0-D3(BJ)": 141.7, "r²SCAN-D4": 142.0, "LC-ωPBE-D3(BJ)": 153.2, "ωB97M-V in C-PCM": 124.9}, {"member": "Si(SiH₃)₃–SiH₃", "ωB97M-V": 143.2, "PBE0-D3(BJ)": 153.3, "r²SCAN-D4": 152.9, "LC-ωPBE-D3(BJ)": 169.2, "ωB97M-V in C-PCM": 140.5}], "agreement": {"margin": 4.0, "all methods": {"on_each_member's_sign": {"agree": 4, "disagree": 0}, "on_each_pair's_order": {"agree": 6, "disagree": 0}}, "PBE0-D3(BJ) against ωB97M-V": {"on_each_member's_sign": {"agree": 4, "disagree": 0}, "on_each_pair's_order": {"agree": 6, "disagree": 0}, "mean_difference": 9.28, "mean_absolute_difference_as_percent_of_the_mean_size": 7.5, "mean_absolute_difference_in_changes_between_members_as_percent_of_their_mean_size": 13.8}, "r²SCAN-D4 against ωB97M-V": {"on_each_member's_sign": {"agree": 4, "disagree": 0}, "on_each_pair's_order": {"agree": 6, "disagree": 0}, "mean_difference": 7.33, "mean_absolute_difference_as_percent_of_the_mean_size": 6.6, "mean_absolute_difference_in_changes_between_members_as_percent_of_their_mean_size": 29.5}, "LC-ωPBE-D3(BJ) against ωB97M-V": {"on_each_member's_sign": {"agree": 4, "disagree": 0}, "on_each_pair's_order": {"agree": 6, "disagree": 0}, "mean_difference": 23.1, "mean_absolute_difference_as_percent_of_the_mean_size": 18.6, "mean_absolute_difference_in_changes_between_members_as_percent_of_their_mean_size": 18.9}, "ωB97M-V in C-PCM against ωB97M-V": {"on_each_member's_sign": {"agree": 4, "disagree": 0}, "on_each_pair's_order": {"agree": 6, "disagree": 0}, "mean_difference": -5.95, "mean_absolute_difference_as_percent_of_the_mean_size": 4.8, "mean_absolute_difference_in_changes_between_members_as_percent_of_their_mean_size": 17.0}, "CCSD(T) against ωB97M-V": {"on_each_member's_sign": {"agree": 2, "disagree": 0}, "on_each_pair's_order": {"agree": 1, "disagree": 0}, "mean_difference": 14.3, "mean_absolute_difference_as_percent_of_the_mean_size": 12.9, "mean_absolute_difference_in_changes_between_members_as_percent_of_their_mean_size": 27.3}}}]}